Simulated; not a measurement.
{"formula": "GdCuTeS", "space_group": "P2_1/c", "property": "Bader charges", "method": {"name": "r²SCAN, with Bader's analysis of the density", "program": "our DFT code", "known_error": "In our tests on over 100 crystals, our DFT code's and VASP's mean charges of an element differed by 0.01 e in the median, and by about 0.3 e at most, in perchlorates, where our DFT code's match a calculation with all the electrons."}, "notes": ["A Bader charge is not an oxidation state: in a salt it's usually smaller, and in an alloy it also counts how the atoms share the space.", "Our own script averages the atoms' charges, and gives any maximum of the density on a bond between two like atoms of a non-metal or metalloid to those atoms.", "The values leave out spin–orbit coupling.", "The remaining notes are on the crystal's structure and ground state.", "With spin–orbit coupling a gap in r²SCAN is usually too narrow, so it needn't be nearer the real one than the gap without.", "r²SCAN can choose the wrong magnetic order, or give one to a crystal that really has none."], "caution": "The crystal's structure or ground state is in some doubt; see the notes after the results.", "values": {"mean_charges_e": {"Gd": 1.85, "Cu": 0.23, "Te": -0.83, "S": -1.25}, "mean_basin_volumes_Å3": {"Gd": 17.3, "Cu": 14.0, "Te": 32.5, "S": 24.3}}, "structure": {"cell": {"a": 6.341, "b": 7.507, "c": 7.417, "beta": 93.5}, "sites": [["Gd", "4e", 0.1392, 0.0243, 0.2733], ["Cu", "4e", 0.4243, 0.6536, 0.461], ["Te", "4e", 0.3785, 0.1105, 0.7218], ["S", "4e", 0.0817, 0.7298, 0.4998]], "relaxed_in": "r²SCAN", "starting_structure": "a guess, made by putting other elements into another crystal's structure, and relaxing or resizing it with learned potentials"}, "ground_state": {"method": "r²SCAN", "program": "our DFT code", "energy_above_hull_meV_per_atom": 8, "magnetic_order": "antiferromagnetic"}, "notes_on_the_results": {"notes": ["The remaining notes are on the crystal's structure and ground state.", "The ground state's band edges weren't searched for again with spin–orbit coupling, so its gap with that may be too wide.", "Without spin–orbit coupling, a narrow gap in r²SCAN of a compound of Sb, Te, Hg or Tl can be too wide as well as too narrow."]}, "run_times": {"this_property": ["Our DFT code, r²SCAN single point with Bader charges (32 atoms, 64 k-points, spin-polarised): 59 s on 16 vCPUs (AMD EPYC)."]}}